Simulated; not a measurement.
{"material": "C2/m As₂Te₃(001) on P-3m1 Li₂CeP₂(0001)", "family": "junctions of semiconductors and insulators", "design": {"substrate": "Li2CeP2", "film": "As2Te3", "fit": 1}, "method": "One abrupt interface between two stoichiometric slabs in vacuum, at 0 K, with the film strained to the substrate. Indices are on the axes of each space group's standard setting. Each crystal was relaxed beforehand in r²SCAN+rVV10 in VASP. The learned potential PET-MAD ranked its faces and endings, and with D3 chose the arrangement, and but for magnetic metals and some other magnets set the film's thinning and inner displacements and each slab's far face, which DFT holds as they are. r²SCAN+rVV10 in our DFT code (PAW, 480 eV, dipole correction) relaxed up to 6 Å on each side of the interface, and the same atoms of each slab alone, for up to three pairs of endings. The values are those of the pair with the highest work of separation less the cost of its two cuts, which is the potential's less what the bare slabs gain in DFT. Band edges are those of the unstrained bulk crystals in HSE06, plus any spin–orbit shift from r²SCAN in VASP, lined up by the atoms' potentials in each slab's middle, and followed to the interface along any field there.", "check_against_measurements": {"summary": "The valence offsets were compared with published measurements on 103 pairs, whatever face was measured, and the conduction offsets on 40, many of them derived from measured gaps. They were 0.91 and 0.93 eV off (root mean square). Half of the valence offsets were within 0.38 eV, but 19 missed by over 1 eV, and the worst by 3.9 eV. Sorted afterwards, those with a face that is said to be made neutral by a partly filled plane, or with a warning of a field, did no better than predicting no change, and those with a gap of over 6 eV were about 1.2 eV off. The work and the dipole are unchecked. About a fifth of the library was added after this comparison: most of its magnets, ordered alloys and semimetals, every crystal of over 24 atoms, and those with Pr, Nd or a noble gas.", "properties": {"valence offset": {"bar": "missed, with a mean error in a change of 0.92 eV, against a bar of 0.35 and 1.76 for predicting no change", "least_change_taken_as_resolved": "0.95 eV"}, "conduction offset": {"bar": "missed, with a mean error in a change of 0.70 eV, against a bar of 0.35 and 1.42 for predicting no change", "least_change_taken_as_resolved": "0.95 eV"}}}, "known_limit": "Our DFT code often warns that a k-mesh, which is shifted off Γ, lacks the crystal's symmetry. For 107 bulk crystals with that warning, the HSE06 gaps were within 0.1 eV of VASP's. Its effect on the slabs is untested.", "warnings": ["Spin–orbit coupling may close or invert As₂Te₃'s gap, which these edges don't allow for, so they may be out by a few tenths of an eV.", "Nothing tests how far the two crystals would react in time, or whether this interface could be grown. Other faces, endings or oxygen contents can give very different values."], "substrate": {"formula": "Li2CeP2", "space_group": "P-3m1", "lattice_lengths_A": [4.139, 4.139, 6.629], "face": "(0001)", "cells_in_the_ending": 1, "outer_planes_before_relaxing": "Li, P at 1.0 Å, Ce at 2.5 Å", "on_the_relaxed_bare_face": "each element's outermost atom lies at a depth of 0.0 Å for Li, 0.9 Å for P and 2.4 Å for Ce", "hse06_gap_eV": 1.44, "r2scan_rvv10_gap_without_spin_orbit_coupling_eV": 0.93, "spin_orbit_coupling_included": true, "bare_ionisation_energy_eV": 3.95, "bare_electron_affinity_eV": 2.51}, "film": {"formula": "As2Te3", "space_group": "C2/m", "lattice_lengths_A": [14.653, 4.022, 10.022], "face": "(001)", "cells_in_the_ending": 1, "outer_planes_before_relaxing": "As, Te at 1.0 Å, Te at 1.5 Å, As at 3.0 Å", "on_the_relaxed_bare_face": "each element's outermost atom lies at a depth of 0.0 Å for As and 0.8 Å for Te", "note": "The lattice lengths are the unstrained crystal's, and the bare levels the strained film's.", "hse06_gap_eV": 0.67, "r2scan_rvv10_gap_without_spin_orbit_coupling_eV": 0.57, "spin_orbit_coupling_included": true, "bare_ionisation_energy_eV": 4.94, "bare_electron_affinity_eV": 4.28}, "fit": "2 cells of As₂Te₃(001) on 4 of Li₂CeP₂(0001), with [010] along [11-20], in 59.4 Å² and 140 atoms; the film is strained by +2.9% and −2.1% in the plane and −1.3% along its normal", "values": {"valence_offset_eV": 0.17, "conduction_offset_eV": -0.6, "work_of_separation_J_per_m2": 0.48, "shortest_distance_across_A": 2.56, "interface_dipole_eV": 1.17, "alignment": "straddling (type I), with the lower conduction edge in As₂Te₃ and the higher valence edge in As₂Te₃"}, "standard_errors": {}, "definitions": {"valence_offset_eV": "The film's valence edge less the substrate's.", "conduction_offset_eV": "The film's conduction edge less the substrate's.", "work_of_separation_J_per_m2": "The energy to part the interface into two relaxed slabs, with the film still strained.", "shortest_distance_across_A": "The shortest distance between an atom of the substrate and one of the film.", "interface_dipole_eV": "How far joining raises the film's levels against the substrate's, from where a common vacuum level puts them."}, "search": ["the learned potential PET-MAD, with D3's dispersion, relaxed 32 placings, and has a work of separation of 0.63 J/m² for this one", "Li₂CeP₂ ends, before relaxing and in one cell of its face, in Li, P at 1.0 Å, Ce at 2.5 Å", "As₂Te₃ ends, before relaxing and in one cell of its face, in As, Te at 1.0 Å, Te at 1.5 Å, As at 3.0 Å"], "other_endings": [], "bonding": "shortest distance across 2.56 Å (As–Li, the film's atom first); contacts within 1.17 times their covalent radii and 0.7 Å of both atoms' shortest: As–Li 3.4 per nm² at 2.56–2.85 Å, Te–Li 3.4 per nm² at 2.76–3.01 Å", "structure": {"cell_A": [[4.139, 0.0, 0.0], [0.0, 14.339, 0.0], [0.0, 0.0, 69.12]], "symbols": "Li P Ce P Li Li P Ce P Li Li P Ce P Li Li P Ce P Li Li P Ce P Li Li P Ce P Li Li P Ce P Li Li P Ce P Li Li P Ce P Li Li P Ce P Li Li P Ce P Li Li P Ce P Li Li P Ce P Li Li P Ce P Li Li P Ce P Li Li P Ce P Li As Te Te As Te Te As Te Te As As Te Te As Te Te As Te Te As As Te Te As Te Te As Te Te As As Te Te As Te Te As Te Te As As Te Te As Te Te As Te Te As As Te Te As Te Te As Te Te As", "substrate_atoms": 80, "positions_from_the_learned_potential_A": [[2.07, 1.2, 7.26], [0.01, 2.4, 8.11], [0.01, 0.01, 9.66], [2.07, 1.2, 11.18], [-0.0, 2.39, 12.14], [2.07, 1.19, 13.74], [-0.0, 2.39, 14.71], [0.0, 0.0, 16.25], [2.07, 1.19, 17.79], [-0.0, 2.39, 18.77], [2.07, 1.19, 20.37], [-0.0, 2.39, 21.34], [0.0, 0.0, 22.88], [2.07, 1.19, 24.42], [-0.0, 2.39, 25.4], [2.07, 1.19, 27.0], [4.14, 2.36, 27.95], [4.14, 14.32, 29.54], [2.07, 1.2, 31.09], [4.13, 2.53, 31.87], [0.01, 4.79, 7.26], [2.07, 5.98, 8.11], [2.08, 3.59, 9.66], [0.0, 4.78, 11.18], [2.07, 5.97, 12.14], [-0.0, 4.78, 13.74], [2.07, 5.97, 14.71], [2.07, 3.58, 16.25], [-0.0, 4.78, 17.79], [2.07, 5.97, 18.77], [-0.0, 4.78, 20.37], [2.07, 5.97, 21.34], [2.07, 3.58, 22.88], [-0.0, 4.78, 24.42], [2.07, 5.97, 25.4], [-0.0, 4.78, 27.0], [2.07, 5.96, 27.91], [2.07, 3.58, 29.44], [4.14, 4.8, 30.9], [2.07, 5.95, 31.76], [2.07, 8.37, 7.26], [0.01, 9.57, 8.11], [0.01, 7.17, 9.66], [2.07, 8.37, 11.18], [-0.0, 9.56, 12.14], [2.07, 8.36, 13.74], [-0.0, 9.56, 14.71], [-0.0, 7.17, 16.25], [2.07, 8.36, 17.79], [-0.0, 9.56, 18.77], [2.07, 8.36, 20.37], [-0.0, 9.56, 21.34], [-0.0, 7.17, 22.88], [2.07, 8.36, 24.42], [-0.0, 9.56, 25.4], [2.07, 8.36, 27.0], [4.14, 9.57, 27.92], [0.0, 7.18, 29.42], [2.07, 8.35, 30.92], [0.0, 9.56, 32.06], [0.01, 11.96, 7.26], [2.07, 13.15, 8.11], [2.08, 10.76, 9.66], [0.0, 11.95, 11.18], [2.07, 13.14, 12.14], [-0.0, 11.95, 13.74], [2.07, 13.14, 14.71], [2.07, 10.75, 16.25], [-0.0, 11.95, 17.79], [2.07, 13.14, 18.77], [-0.0, 11.95, 20.37], [2.07, 13.14, 21.34], [2.07, 10.75, 22.88], [-0.0, 11.95, 24.42], [2.07, 13.14, 25.4], [-0.0, 11.95, 27.0], [2.07, 13.15, 27.97], [2.07, 10.75, 29.48], [4.14, 11.91, 31.01], [2.07, 13.02, 32.0], [2.02, 6.7, 61.86], [4.1, 11.39, 61.08], [4.1, 7.7, 60.43], [2.01, 12.13, 59.13], [2.02, 9.63, 58.02], [4.09, 13.1, 57.38], [4.08, 10.58, 56.29], [4.09, 7.91, 54.83], [2.02, 11.43, 54.4], [2.01, 9.01, 53.38], [4.08, 12.87, 52.13], [4.09, 10.44, 51.13], [4.09, 6.79, 50.68], [2.01, 11.28, 49.22], [2.02, 8.78, 48.12], [4.09, 12.3, 47.54], [4.08, 9.79, 46.43], [4.09, 7.12, 44.97], [2.02, 10.64, 44.53], [2.01, 8.21, 43.52], [4.08, 12.08, 42.27], [4.09, 9.64, 41.27], [2.02, 13.16, 40.81], [2.01, 10.49, 39.36], [2.01, 7.98, 38.27], [4.09, 11.45, 37.62], [4.09, 8.93, 36.59], [4.08, 6.12, 35.49], [2.01, 9.59, 34.5], [2.02, 7.05, 34.02], [4.09, 13.87, 61.86], [2.03, 4.22, 61.08], [2.03, 0.53, 60.43], [4.08, 4.97, 59.13], [4.09, 2.47, 58.02], [2.02, 5.93, 57.38], [2.01, 3.41, 56.29], [2.02, 0.74, 54.83], [4.09, 4.26, 54.4], [4.08, 1.84, 53.38], [2.01, 5.7, 52.13], [2.02, 3.27, 51.13], [2.02, 13.96, 50.68], [4.08, 4.11, 49.22], [4.09, 1.61, 48.12], [2.02, 5.13, 47.54], [2.01, 2.62, 46.43], [2.02, 14.29, 44.97], [4.09, 3.47, 44.53], [4.08, 1.04, 43.52], [2.01, 4.91, 42.27], [2.02, 2.48, 41.27], [4.09, 6.0, 40.81], [4.08, 3.32, 39.36], [4.09, 0.8, 38.24], [2.02, 4.22, 37.63], [2.01, 1.75, 36.48], [2.03, 13.37, 34.9], [4.09, 2.63, 34.59], [4.1, 0.2, 33.51]], "relaxed_positions_A": [[2.07, 1.2, 7.26], [0.01, 2.4, 8.11], [0.01, 0.01, 9.66], [2.07, 1.2, 11.18], [0.0, 2.39, 12.14], [2.07, 1.19, 13.74], [0.0, 2.39, 14.71], [0.0, 0.0, 16.25], [2.07, 1.19, 17.79], [0.0, 2.39, 18.77], [2.07, 1.19, 20.37], [0.0, 2.39, 21.34], [0.0, 0.0, 22.88], [2.07, 1.19, 24.42], [0.0, 2.39, 25.4], [2.07, 1.19, 27.0], [4.14, 2.35, 27.98], [4.14, 14.32, 29.57], [2.07, 1.19, 31.16], [4.14, 2.55, 31.93], [0.01, 4.79, 7.26], [2.07, 5.98, 8.11], [2.08, 3.59, 9.66], [0.0, 4.78, 11.18], [2.07, 5.97, 12.14], [0.0, 4.78, 13.74], [2.07, 5.97, 14.71], [2.07, 3.58, 16.25], [0.0, 4.78, 17.79], [2.07, 5.97, 18.77], [0.0, 4.78, 20.37], [2.07, 5.97, 21.34], [2.07, 3.58, 22.88], [0.0, 4.78, 24.42], [2.07, 5.97, 25.4], [0.0, 4.78, 27.0], [2.07, 5.96, 27.94], [2.07, 3.58, 29.46], [4.14, 4.8, 30.94], [2.07, 5.92, 31.8], [2.07, 8.37, 7.26], [0.01, 9.57, 8.11], [0.01, 7.17, 9.66], [2.07, 8.37, 11.18], [0.0, 9.56, 12.14], [2.07, 8.36, 13.74], [0.0, 9.56, 14.71], [0.0, 7.17, 16.25], [2.07, 8.36, 17.79], [0.0, 9.56, 18.77], [2.07, 8.36, 20.37], [0.0, 9.56, 21.34], [0.0, 7.17, 22.88], [2.07, 8.36, 24.42], [0.0, 9.56, 25.4], [2.07, 8.36, 27.0], [4.14, 9.57, 27.96], [0.0, 7.18, 29.45], [2.07, 8.35, 31.0], [0.0, 9.57, 32.1], [0.01, 11.96, 7.26], [2.07, 13.15, 8.11], [2.08, 10.76, 9.66], [0.0, 11.95, 11.18], [2.07, 13.14, 12.14], [0.0, 11.95, 13.74], [2.07, 13.14, 14.71], [2.07, 10.75, 16.25], [0.0, 11.95, 17.79], [2.07, 13.14, 18.77], [0.0, 11.95, 20.37], [2.07, 13.14, 21.34], [2.07, 10.75, 22.88], [0.0, 11.95, 24.42], [2.07, 13.14, 25.4], [0.0, 11.95, 27.0], [2.07, 13.16, 28.0], [2.07, 10.75, 29.51], [4.13, 11.92, 31.06], [2.06, 13.0, 32.07], [2.03, 6.68, 61.93], [4.1, 11.37, 61.14], [4.1, 7.68, 60.5], [2.01, 12.12, 59.19], [2.02, 9.61, 58.09], [4.09, 13.08, 57.45], [4.08, 10.56, 56.35], [4.09, 7.89, 54.9], [2.02, 11.41, 54.46], [2.02, 8.99, 53.45], [4.08, 12.85, 52.19], [4.09, 10.42, 51.2], [4.09, 6.77, 50.74], [2.01, 11.26, 49.29], [2.02, 8.76, 48.19], [4.09, 12.28, 47.6], [4.08, 9.77, 46.49], [4.09, 7.1, 45.04], [2.02, 10.62, 44.6], [2.02, 8.19, 43.58], [4.08, 12.06, 42.33], [4.09, 9.62, 41.33], [2.02, 13.14, 40.88], [2.01, 10.47, 39.43], [2.01, 7.98, 38.32], [4.09, 11.46, 37.73], [4.1, 8.95, 36.66], [4.09, 6.21, 35.56], [2.01, 9.69, 34.64], [2.02, 7.17, 34.03], [4.1, 13.85, 61.93], [2.03, 4.2, 61.14], [2.03, 0.51, 60.5], [4.08, 4.95, 59.19], [4.09, 2.45, 58.09], [2.02, 5.91, 57.45], [2.01, 3.39, 56.35], [2.02, 0.72, 54.9], [4.09, 4.24, 54.46], [4.08, 1.82, 53.45], [2.01, 5.68, 52.19], [2.02, 3.25, 51.2], [2.02, 13.94, 50.74], [4.08, 4.09, 49.29], [4.09, 1.59, 48.19], [2.02, 5.11, 47.6], [2.01, 2.6, 46.49], [2.02, 14.27, 45.04], [4.09, 3.45, 44.6], [4.08, 1.02, 43.58], [2.01, 4.89, 42.33], [2.02, 2.46, 41.33], [4.09, 5.98, 40.88], [4.08, 3.3, 39.43], [4.09, 0.81, 38.29], [2.02, 4.22, 37.72], [2.01, 1.75, 36.55], [2.03, 13.42, 35.05], [4.09, 2.65, 34.69], [4.09, 0.23, 33.58]], "largest_force_eV_per_A": 0.06}, "run_times": ["structure search with the learned potential PET-MAD and D3 (140 atoms): 221 s on 16 vCPUs (AMD EPYC).", "r²SCAN+rVV10 potentials and edges of a bulk crystal in our DFT code (5 atoms): 5 s on 16 vCPUs (AMD EPYC).", "HSE06 band edges of a bulk crystal in our DFT code (5 atoms): 21 s on 16 vCPUs (Intel Xeon).", "r²SCAN+rVV10 potentials and edges of a bulk crystal in our DFT code (10 atoms): 6 s on 16 vCPUs (AMD EPYC).", "HSE06 band edges of a bulk crystal in our DFT code (10 atoms): 19 s on 16 vCPUs (AMD EPYC).", "r²SCAN+rVV10 relaxation of a slab in our DFT code, 3 runs (80 to 140 atoms): 316 to 7,030 s each on 16 vCPUs (Intel Xeon).", "r²SCAN+rVV10 single point of a slab in our DFT code, 2 runs (80 to 140 atoms): 629 to 3,495 s each on 16 vCPUs (Intel Xeon).", "r²SCAN+rVV10 relaxation of a slab in our DFT code (60 atoms): 284 s on 16 vCPUs (Intel Xeon).", "r²SCAN+rVV10 single point of a slab in our DFT code (60 atoms): 93 s on 16 vCPUs (Intel Xeon)."]}